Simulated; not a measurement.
{"series": "Reactions with SiHCl3 in the gas: silylation, by its H–SiCl3, at a precursor's CH3", "what_changes": "the precursor, which may be a fragment of one or the product of its earlier exchanges, and may never have been made", "about": "These values are gathered from the members' own records, and the series may have further members that aren't given here. A pair of members is compared in the methods that have both. The methods disagree on it if two put it in opposite orders, each by more than any stated margin, and it's otherwise too close to tell if one is within that margin. Signs are counted likewise. A percentage is null where the mean size is within the margin. Agreement between methods doesn't show that they're right.", "quantities": [{"quantity": "the reaction's enthalpy at 298 K, in kJ/mol", "methods_and_checks": ["Single points in def2-TZVPD in PySCF, on ωB97X-D3(BJ) structures (or in a few cases ωB97X-V's) that the learned potential OrbMol-v2 proposed, with harmonic thermal terms. Each is one reaction of free molecules in the gas, which was listed by rule, and the pair may react faster in another way. Against measurements on small molecules, ωB97M-V missed three of our five marks. Its reaction enthalpies are off by 7 kJ/mol on average (8%) in 27 cases with no transition metal, which passed, and by 20 (24%) in 14 with one, which missed. Its 16 rates of abstraction are off threefold on average, which passed. Its 12 other rates are off twentyfold, and their changes between like cases by 106%, which missed. The worst are its only two of transition metals: Ti(NMe2)4 with NH3 is ten million times too slow, for no known reason, and Fe(CO)4 with H2, which changes spin, 20,000 times too fast. Its 20 activation energies are off by 7 kJ/mol (42%), which missed. In that order CCSD(T), which lacks that Ti case, is off by 6%, 16%, elevenfold, eightfold and 21%. Four more cases have no calculated rate. Nearly all the rates are of silanes and germanes, and none is of Mo, W, Ru, Rh or Ir, nor of an exchange between centres, a silylation, an addition to an oxo or a transfer of O."], "members": [{"member": "Al(CH3)2Cl + SiHCl3 → Al(SiCl3)(CH3)Cl + CH4", "ωB97M-V": 3.4, "PW6B95-D3(BJ)": -9.4, "PBE0-D3(BJ)": -12.7, "r²SCAN-D4": -4.8}, {"member": "Al(CH3)3 + SiHCl3 → Al(SiCl3)(CH3)2 + CH4", "ωB97M-V": -11.1, "PW6B95-D3(BJ)": -23.2, "PBE0-D3(BJ)": -26.8, "r²SCAN-D4": -18.5}, {"member": "AlH(CH3)2 + SiHCl3 → AlH(SiCl3)(CH3) + CH4", "ωB97M-V": -5.3, "PW6B95-D3(BJ)": -17.3, "PBE0-D3(BJ)": -20.8, "r²SCAN-D4": -12.9}, {"member": "Ga(CH3)3 + SiHCl3 → Ga(SiCl3)(CH3)2 + CH4", "ωB97M-V": -35.3, "PW6B95-D3(BJ)": -44.5, "PBE0-D3(BJ)": -46.3, "r²SCAN-D4": -41.3}, {"member": "In(CH3)3 + SiHCl3 → In(SiCl3)(CH3)2 + CH4", "ωB97M-V": -57.9, "PW6B95-D3(BJ)": -67.2, "PBE0-D3(BJ)": -68.5, "r²SCAN-D4": -63.2}, {"member": "Pt(CH3)2(cod) + SiHCl3 → Pt(SiCl3)(CH3)(cod) + CH4 (cod is 1,5-cyclooctadiene, C8H12)", "ωB97M-V": -137.1, "PW6B95-D3(BJ)": -141.2, "PBE0-D3(BJ)": -137.0, "r²SCAN-D4": -128.5}, {"member": "Pt(MeCp)(CH3)3 + SiHCl3 → Pt(SiCl3)(MeCp)(CH3)2 + CH4 (MeCp is methylcyclopentadienyl, C6H7)", "note": "Its own record has doubts.", "ωB97M-V": -157.0, "PW6B95-D3(BJ)": -159.0, "PBE0-D3(BJ)": -159.5, "r²SCAN-D4": -152.3}, {"member": "Ti(CH3)Cl3 + SiHCl3 → Ti(SiCl3)Cl3 + CH4", "ωB97M-V": -1.7, "PW6B95-D3(BJ)": -10.5, "PBE0-D3(BJ)": -9.7, "r²SCAN-D4": -0.2}], "agreement": {"margin": 4.0, "all methods": {"on_each_member's_sign": {"agree": 6, "disagree": 0, "too_close_to_tell": 2}, "on_each_pair's_order": {"agree": 26, "disagree": 1, "too_close_to_tell": 1}}, "PW6B95-D3(BJ) against ωB97M-V": {"on_each_member's_sign": {"agree": 6, "disagree": 0, "too_close_to_tell": 2}, "on_each_pair's_order": {"agree": 26, "disagree": 0, "too_close_to_tell": 2}, "mean_difference": -8.79, "mean_absolute_difference_as_percent_of_the_mean_size": 17.2, "mean_absolute_difference_in_changes_between_members_as_percent_of_their_mean_size": 6.3}, "PBE0-D3(BJ) against ωB97M-V": {"on_each_member's_sign": {"agree": 6, "disagree": 0, "too_close_to_tell": 2}, "on_each_pair's_order": {"agree": 26, "disagree": 0, "too_close_to_tell": 2}, "mean_difference": -9.91, "mean_absolute_difference_as_percent_of_the_mean_size": 19.4, "mean_absolute_difference_in_changes_between_members_as_percent_of_their_mean_size": 10.2}, "r²SCAN-D4 against ωB97M-V": {"on_each_member's_sign": {"agree": 6, "disagree": 0, "too_close_to_tell": 2}, "on_each_pair's_order": {"agree": 26, "disagree": 1, "too_close_to_tell": 1}, "mean_difference": -2.46, "mean_absolute_difference_as_percent_of_the_mean_size": 12.1, "mean_absolute_difference_in_changes_between_members_as_percent_of_their_mean_size": 10.4}}}, {"quantity": "the enthalpy of the fastest path's highest saddle over the free reactants at 298 K, in kJ/mol", "methods_and_checks": ["Single points in def2-TZVPD in PySCF, on ωB97X-D3(BJ) structures (or in a few cases ωB97X-V's) that the learned potential OrbMol-v2 proposed, with harmonic thermal terms. Each is one reaction of free molecules in the gas, which was listed by rule, and the pair may react faster in another way. Against measurements on small molecules, ωB97M-V missed three of our five marks. Its reaction enthalpies are off by 7 kJ/mol on average (8%) in 27 cases with no transition metal, which passed, and by 20 (24%) in 14 with one, which missed. Its 16 rates of abstraction are off threefold on average, which passed. Its 12 other rates are off twentyfold, and their changes between like cases by 106%, which missed. The worst are its only two of transition metals: Ti(NMe2)4 with NH3 is ten million times too slow, for no known reason, and Fe(CO)4 with H2, which changes spin, 20,000 times too fast. Its 20 activation energies are off by 7 kJ/mol (42%), which missed. In that order CCSD(T), which lacks that Ti case, is off by 6%, 16%, elevenfold, eightfold and 21%. Four more cases have no calculated rate. Nearly all the rates are of silanes and germanes, and none is of Mo, W, Ru, Rh or Ir, nor of an exchange between centres, a silylation, an addition to an oxo or a transfer of O."], "members": [{"member": "Al(CH3)2Cl + SiHCl3 → Al(SiCl3)(CH3)Cl + CH4", "ωB97M-V": 143.0, "PW6B95-D3(BJ)": 127.0, "PBE0-D3(BJ)": 110.4, "r²SCAN-D4": 110.1}, {"member": "Al(CH3)3 + SiHCl3 → Al(SiCl3)(CH3)2 + CH4", "ωB97M-V": 120.6, "PW6B95-D3(BJ)": 105.3, "PBE0-D3(BJ)": 89.3, "r²SCAN-D4": 89.7}, {"member": "AlH(CH3)2 + SiHCl3 → AlH(SiCl3)(CH3) + CH4", "ωB97M-V": 125.2, "PW6B95-D3(BJ)": 109.3, "PBE0-D3(BJ)": 93.4, "r²SCAN-D4": 93.0}, {"member": "Ga(CH3)3 + SiHCl3 → Ga(SiCl3)(CH3)2 + CH4", "ωB97M-V": 134.5, "PW6B95-D3(BJ)": 122.3, "PBE0-D3(BJ)": 106.2, "r²SCAN-D4": 103.7}, {"member": "In(CH3)3 + SiHCl3 → In(SiCl3)(CH3)2 + CH4", "ωB97M-V": 136.0, "PW6B95-D3(BJ)": 123.5, "PBE0-D3(BJ)": 109.0, "r²SCAN-D4": 106.8}, {"member": "Pt(CH3)2(cod) + SiHCl3 → Pt(SiCl3)(CH3)(cod) + CH4 (cod is 1,5-cyclooctadiene, C8H12)", "ωB97M-V": 54.8, "PW6B95-D3(BJ)": 55.7, "PBE0-D3(BJ)": 48.6, "r²SCAN-D4": 57.3}, {"member": "Pt(MeCp)(CH3)3 + SiHCl3 → Pt(SiCl3)(MeCp)(CH3)2 + CH4 (MeCp is methylcyclopentadienyl, C6H7)", "note": "Its own record has doubts.", "ωB97M-V": 129.8, "PW6B95-D3(BJ)": 122.0, "PBE0-D3(BJ)": 105.3, "r²SCAN-D4": 97.4}, {"member": "Ti(CH3)Cl3 + SiHCl3 → Ti(SiCl3)Cl3 + CH4", "ωB97M-V": 126.5, "PW6B95-D3(BJ)": 111.0, "PBE0-D3(BJ)": 99.3, "r²SCAN-D4": 105.8}], "agreement": {"margin": 4.0, "all methods": {"on_each_member's_sign": {"agree": 8, "disagree": 0}, "on_each_pair's_order": {"agree": 19, "disagree": 1, "too_close_to_tell": 8}}, "PW6B95-D3(BJ) against ωB97M-V": {"on_each_member's_sign": {"agree": 8, "disagree": 0}, "on_each_pair's_order": {"agree": 21, "disagree": 0, "too_close_to_tell": 7}, "mean_difference": -11.8, "mean_absolute_difference_as_percent_of_the_mean_size": 9.9, "mean_absolute_difference_in_changes_between_members_as_percent_of_their_mean_size": 23.6}, "PBE0-D3(BJ) against ωB97M-V": {"on_each_member's_sign": {"agree": 8, "disagree": 0}, "on_each_pair's_order": {"agree": 22, "disagree": 0, "too_close_to_tell": 6}, "mean_difference": -26.1, "mean_absolute_difference_as_percent_of_the_mean_size": 21.5, "mean_absolute_difference_in_changes_between_members_as_percent_of_their_mean_size": 32.4}, "r²SCAN-D4 against ωB97M-V": {"on_each_member's_sign": {"agree": 8, "disagree": 0}, "on_each_pair's_order": {"agree": 21, "disagree": 0, "too_close_to_tell": 7}, "mean_difference": -25.8, "mean_absolute_difference_as_percent_of_the_mean_size": 21.8, "mean_absolute_difference_in_changes_between_members_as_percent_of_their_mean_size": 43.5}}}]}